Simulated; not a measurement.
{"title": "Diffusion of Nb through Ti₅Si₃, as an interstitial", "series": ["Guests in Ti₅Si₃, between the sites", "Nb in silicides, between the sites"], "method": "Plane-wave PAW DFT in our DFT code, in a neutral periodic cell of the ideal crystal, of fixed size, at 0 K, with no zero-point energy or spin–orbit coupling. The learned potential PET-OMat-S 1.0 proposed starting structures, and gives none of the values. r²SCAN relaxed them with quicker settings: a 2×2×2 k-mesh, a smearing of 0.2 eV, coarser grids, larger cores for a host's late metals, and plane waves that fade out around 390 eV. r²SCAN's energies are single points at those structures, on a 5×5×5 mesh (interpolated from a coarser one) with that cutoff at 390 eV and a search for lower electronic and magnetic states, and are extrapolated from a smearing of 0.1 eV to none. PBEsol, RPBE and optB86b-vdW gave single points on the coarse mesh, with spin only where r²SCAN has moments and with those structures stretched to each one's own lattice, and take r²SCAN's correction for the mesh.", "search": "The potential found 15 forms and tried 68 paths between them. r²SCAN then made 21 relaxations, screened the saddles that could matter by single points, and made 9 climbing-image elastic bands, from bent starts. No saddle's vibrations were calculated. The search lets the guest push out a host atom that stays near, but adds no other defect to the ideal crystal. This is diffusion through the perfect lattice, while in a real film grain boundaries are often much faster.", "definitions": "The migration barrier is the highest saddle of the lowest path found on which the guest can travel without end, over the defect's lowest form. The highest saddle over the guest's own element is the solution energy plus the barrier. The guest comes from body-centred cubic Nb. A relaxation volume is by how much the defect would swell the crystal at a fixed shape (which the bulk modulus also assumes), and directions are on the conventional cell's three axes.", "known_errors": "Interstitials' barriers in compounds haven't been checked against measurements. In tests, a final mesh 1.6 times as dense moved 9 barriers by 0.01 eV on average (0.4% of their size, and 0.03 eV at most), and 21 vacancies' formation energies by 0.03 eV on average (1.4% of their size, and 0.13 eV at most). Cells of twice the size moved 14 barriers by 0.09 eV on average (3.0% of their size, and 0.39 eV at most), and 12 vacancies' formation energies by 0.07 eV on average (2.3% of their size, and 0.29 eV at most). VASP in our DFT code's place moved 7 barriers by 0.01 eV on average (0.3% of their size, and 0.02 eV at most), and 4 vacancies' formation energies by 0.01 eV on average (0.3% of their size, and 0.02 eV at most). The search can miss a lower path or form. Of 53 routes that a test searched again, twice as hard and with other potentials, 4 ended with a saddle or a resting form over 0.1 eV lower, and 2 with one that much higher, by up to 23% of the barrier. ", "host": {"name": "Ti₅Si₃", "structure": "Mn₅Si₃ type", "space_group": "P6_3/mcm (193)", "r²SCAN lattice constants, Å": [7.444, 7.444, 5.113], "r²SCAN bulk modulus, GPa": 148, "supercell": "144 sites, at least 12.89 Å from their images", "formation energy, eV per atom": {"r²SCAN": -0.81, "PBEsol": -0.84, "RPBE": -0.75, "optB86b-vdW": -0.78}, "r²SCAN chemical potentials, in eV from the pure elements'": {"Ti-rich": {"Ti": 0.0, "Si": -2.17}, "Si-rich": {"Ti": -1.3, "Si": 0.0}}}, "values": {"migration barrier, eV": {"r²SCAN": 0.87, "PBEsol": 0.82, "RPBE": 0.89, "optB86b-vdW": 0.78}, "solution energy, eV": {"r²SCAN": 2.98, "PBEsol": 2.71, "RPBE": 2.79, "optB86b-vdW": 2.68}, "highest saddle over the guest's own element, eV": {"r²SCAN": 3.85, "PBEsol": 3.53, "RPBE": 3.68, "optB86b-vdW": 3.46}, "directions": "That barrier is for travel along [0 0 1] or any equivalent.", "migration barrier in all three dimensions, eV": {"r²SCAN": 3.27, "PBEsol": 3.38, "RPBE": 3.01, "optB86b-vdW": 3.26}, "with the guest never resting on a host atom's site": {"lowest such form over the lowest of all, eV": {"r²SCAN": 0.22, "PBEsol": 0.28, "RPBE": 0.27, "optB86b-vdW": 0.2}, "migration barrier from that form, eV": {"r²SCAN": 0.65, "PBEsol": 0.54, "RPBE": 0.62, "optB86b-vdW": 0.58}}, "agreement": "r²SCAN, PBEsol, RPBE and optB86b-vdW put the migration barrier from 0.78 to 0.89 eV, a spread of 13% of r²SCAN's value."}, "rates": {"about": "Each is log₁₀ of a rate in s⁻¹, as ν exp(−E/kT) with that functional's energy. ν is 4.5 THz, the frequency in a sine-shaped well of the limiting hop's r²SCAN height, length and mass. That leaves out the entropy and the number of equivalent hops, which can add two or more decades, and an error of 0.1 eV is 0.75 decades at 400 °C.", "one interstitial's passages over the highest saddle": {"100 °C": {"r²SCAN": 0.9, "PBEsol": 1.6, "RPBE": 0.6, "optB86b-vdW": 2.1}, "400 °C": {"r²SCAN": 6.2, "PBEsol": 6.5, "RPBE": 6.0, "optB86b-vdW": 6.8}, "800 °C": {"r²SCAN": 8.6, "PBEsol": 8.8, "RPBE": 8.5, "optB86b-vdW": 9.0}}}, "the lowest form, in r²SCAN": {"form": "The guest is on a site of Ti, 0.04 Å from its centre. An atom of Ti (3.2 Å from the guest) lies off the sites, 2.1 Å from an atom of Ti.", "guest's nearest atoms' distances, Å": {"Si": [2.6, 2.6, 2.69, 2.75, 2.8], "Ti": [3.11, 3.11, 3.16, 3.16, 3.18, 3.2, 3.2, 3.2, 3.2, 3.21, 3.21]}, "guest's moment, μB": -0.01, "relaxation volume, Å³": 14.4, "atoms around the guest (x y z from it, Å)": "Si -2.41 -0.95 -0.08; Si 2.03 1.61 -0.08; Si 1.34 -2.33 -0.04; Si 0.55 -0.95 2.52; Si 0.54 -0.93 -2.58; Ti 2.81 -0.55 1.23; Ti -0.93 -2.71 1.23; Ti 2.81 -0.56 -1.33; Ti -0.92 -2.71 -1.33; Ti -1.00 1.72 2.48; Ti 0.94 1.60 -2.60; Ti -1.86 -0.01 -2.60; Ti 1.25 1.53 2.52; Ti -1.95 -0.32 2.52; Ti 0.01 3.21 -0.02; Ti -2.79 1.60 -0.02"}, "the highest saddle, in r²SCAN": {"on a hop in which": "the guest moves 1.28 Å", "guest's nearest atoms' distances, Å": {"Ti": [2.33, 2.33, 2.34, 2.75, 2.76, 2.76], "Si": [2.92, 2.94, 2.95]}, "guest's moment, μB": 0.0, "relaxation volume, Å³": 18.8, "atoms around the guest (x y z from it, Å)": "Ti -1.14 -1.94 -0.62; Ti 2.25 0.02 -0.62; Ti -1.12 1.96 -0.63; Ti 0.94 -1.63 2.01; Ti -1.90 0.01 2.01; Ti 0.94 1.65 2.01; Si 1.43 -2.48 -0.57; Si -2.89 0.01 -0.56; Si 1.44 2.51 -0.56"}, "path": {"about": "Energies here are r²SCAN's with the quicker settings, over form A, which is the lowest with the final ones. These hops can be repeated without end, and each round advances the guest by 2.56 Å along [0 0 1] on average.", "forms": {"A": {"energy, eV": 0.0, "form": "The guest is on a site of Ti, 0.04 Å from its centre. An atom of Ti (3.2 Å from the guest) lies off the sites, 2.1 Å from an atom of Ti."}, "B": {"energy, eV": 0.19, "form": "The guest lies off the sites, 2.26 Å from the nearest."}, "C": {"energy, eV": 0.65, "form": "The guest lies off the sites, 1.86 Å from the nearest."}}, "hops": [{"from": "B", "to": "C", "in which": "the guest moves 1.28 Å", "top, eV": 0.84}, {"from": "C", "to": "B", "in which": "the guest moves 1.28 Å", "top, eV": 0.84}]}, "run_times": ["r²SCAN relaxation of the perfect supercell, in our DFT code (144 atoms): 132 s on 16 vCPUs (AMD EPYC).", "r²SCAN single points at the full cutoff, on the fine mesh with a search for lower electronic states, and on the coarse mesh, in our DFT code (144 atoms): 1,320 s on 32 vCPUs (AMD EPYC).", "single points in PBEsol, RPBE, optB86b-vdW, in our DFT code (144 atoms): 230 s on 8 vCPUs (AMD EPYC).", "relaxations of a reference crystal or molecule in each functional, in our DFT code, 8 runs (1 to 16 atoms): 5 to 34 s each on 8 vCPUs (AMD EPYC).", "a search for forms and paths with the learned potential PET-OMat-S 1.0, which only proposes structures, 2 runs (145 atoms): 1,118 to 1,723 s each on 8 vCPUs (AMD EPYC, Intel Xeon).", "a stretch of the search for the lowest path, which is many r²SCAN relaxations and elastic bands, in our DFT code, 4 runs (145 atoms): 2,711 to 5,929 s each on 16 vCPUs (AMD EPYC, Intel Xeon).", "a stretch of the search for the lowest path, which is many r²SCAN relaxations and elastic bands, in our DFT code (145 atoms): 1,893 s on one H100.", "r²SCAN single points at the full cutoff, on the fine mesh with a search for lower electronic states, and on the coarse mesh, in our DFT code, 5 runs (145 atoms): 89 to 140 s each on one H100.", "single points in PBEsol, RPBE, optB86b-vdW, in our DFT code (145 atoms): 93 s on one H100."]}